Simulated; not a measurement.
{"formula": "La2NiIn10", "space_group": "I4/mmm", "property": "orbital make-up of the electronic states", "method": {"name": "r²SCAN, with Löwdin's projections of the states", "program": "our DFT code", "known_error": "In our tests on 61 crystals, our DFT code and VASP agreed within 0.05 eV on a centre and 1 point on a share nine times in ten, but another choice of orbitals often changes a share by 10 to 60% of itself, and typically moves a centre by 0.1 eV, or by 0.3 for an early metal's d and 0.7 for a metal's p."}, "notes": ["Our DFT code projects the states on free atoms' orbitals, made orthogonal by Löwdin's method, and our own script averages over energy, so counts and shares are approximate.", "A shell's centre is the mean energy of the middle 80% of its filled states, over all its element's atoms, and its marks are the means around their 10% and 90% points. Its count includes its share of the bonds, so a formally empty shell has one too.", "Energies are from the Fermi level, and states are counted down to −12 eV, or −17 for La 5d, In 5s and In 5p. A shell may have gaps between its marks, so its centre is a mean and needn't be a level. Weight in a distant band can pull a mark far out, and the centre too.", "Densities of states are of both spins, and are converged to about 5%, except beside narrow peaks and in dips. Those at the Fermi level are averaged over about 0.1 eV, so beside a steep edge they take in its tail.", "The rest of the states lies in shells that aren't named, such as most elements' outer s, or in no orbital, as between the atoms. Most metals' empty p shells aren't projected on, so their neighbours' counts and shares take in part of that weight.", "The d shell of La is wide enough to take in part of the neighbours' states, so its weight in the filled states and at the Fermi level can be too high.", "The f shell of La is empty in the free atom, so its count is mixed in from other states, and its weight in the filled states and at the Fermi level depends much on the projection.", "These states are calculated without spin–orbit coupling, which would split In 5p."], "values": {"filled_shells": {"La 5d": {"electrons_per_atom": 2.0, "centre_eV": -2.35, "lower_mark_eV": -6.5, "upper_mark_eV": -0.6}, "La 4f": {"electrons_per_atom": 0.2, "centre_eV": -1.13, "lower_mark_eV": -3.7, "upper_mark_eV": -0.1}, "Ni 3d": {"electrons_per_atom": 8.9, "centre_eV": -1.83, "lower_mark_eV": -2.7, "upper_mark_eV": -1.2}, "In 5s": {"electrons_per_atom": 1.0, "centre_eV": -6.23, "lower_mark_eV": -9.2, "upper_mark_eV": -2.3}, "In 5p": {"electrons_per_atom": 2.1, "centre_eV": -3.45, "lower_mark_eV": -7.7, "upper_mark_eV": -1.0}}, "states_at_the_fermi_level_per_eV_per_atom": 0.26, "mean_states_per_eV_per_atom_in_ranges_from_the_fermi_level": {"−1.5 to 0 eV": 0.41, "−0.3 to 0 eV": 0.24, "0 to 0.3 eV": 0.36, "0 to 1.5 eV": 1.82}, "shares_at_the_fermi_level_percent": {"In 5p": 41, "La 5d": 18, "In 5s": 18, "Ni 3d": 11, "La 4f": 9, "the rest": 4}, "states_at_the_fermi_level_per_eV_per_atom_of_its_element": {"La 5d": 0.31, "La 4f": 0.14, "Ni 3d": 0.36, "In 5s": 0.06, "In 5p": 0.14}}, "structure": {"cell": {"a": 4.739, "c": 30.059}, "sites": [["La", "4e", 0, 0, 0.1357], ["Ni", "2a", 0, 0, 0], ["In", "4d", 0, 0.5, 0.25], ["In", "4e", 0, 0, 0.3056], ["In", "4e", 0, 0, 0.3956], ["In", "8g", 0, 0.5, 0.0471]], "relaxed_in": "r²SCAN", "starting_structure": "a guess, made by putting other elements into another crystal's structure, and relaxing or resizing it with learned potentials"}, "ground_state": {"method": "r²SCAN", "program": "our DFT code", "energy_above_hull_meV_per_atom": 70, "magnetic_order": "none"}, "notes_on_the_results": {"notes": ["Within 1.5 eV of the Fermi level the density of states, per eV and atom and averaged over about 0.1 eV, is highest (6.33) at +1.25 eV. It stays above half of that from +1.12 to +1.43 eV. Within 1.5 eV of the Fermi level it is lowest (0.23) at −0.25 eV."]}, "run_times": {"this_property": ["Our DFT code, r²SCAN single point with density of states (13 atoms, 8×8×8 k-mesh, 14×14×14 k-mesh for the density of states): 51 s on 16 vCPUs (AMD EPYC)."]}}